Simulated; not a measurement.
{"series": "Crystals of B and C", "what_changes": "the composition, and with it the structure", "about": "These values are gathered from the members' own records, and the series may have further members that aren't given here. A pair of members is compared in the methods that have both. The methods disagree on it if two put it in opposite orders, each by more than any stated margin, and it's otherwise too close to tell if one is within that margin. Signs are counted likewise. A percentage is null where the mean size is within the margin. Agreement between methods doesn't show that they're right.", "quantities": [{"quantity": "the static energy of formation from the elements, in eV an atom", "methods_and_checks": ["Plane-wave PAW DFT, with no Hubbard U or spin–orbit coupling. rev-vdW-DF2 made the structures, and the other functionals are single points on those. Each energy had a search for lower electronic states, and is extrapolated to no smearing. optB88-vdW is close kin to rev-vdW-DF2, so their agreement shows little, and RPBE has no dispersion, which leaves layered and molecular crystals strained or unbound. B is counted from α-boron. C is counted from graphite. This sort of solid hasn't been checked against measurements here."], "members": [{"member": "B13C2 in R-3m (166)", "rev-vdW-DF2": -0.084, "r²SCAN+rVV10": -0.092, "optB88-vdW": -0.097, "RPBE": -0.073}, {"member": "B6C in Cmcm (63)", "rev-vdW-DF2": -0.037, "r²SCAN+rVV10": -0.043, "optB88-vdW": -0.059, "RPBE": -0.034}, {"member": "B4C in R-3m (166)", "rev-vdW-DF2": -0.045, "r²SCAN+rVV10": -0.051, "optB88-vdW": -0.054, "RPBE": -0.031}], "agreement": {"margin": 0.01, "all methods": {"on_each_member's_sign": {"agree": 3, "disagree": 0}, "on_each_pair's_order": {"agree": 2, "disagree": 0, "too_close_to_tell": 1}}, "r²SCAN+rVV10 against rev-vdW-DF2": {"on_each_member's_sign": {"agree": 3, "disagree": 0}, "on_each_pair's_order": {"agree": 2, "disagree": 0, "too_close_to_tell": 1}, "mean_difference": -0.00667, "mean_absolute_difference_as_percent_of_the_mean_size": 12.0, "mean_absolute_difference_in_changes_between_members_as_percent_of_their_mean_size": 4.3}, "optB88-vdW against rev-vdW-DF2": {"on_each_member's_sign": {"agree": 3, "disagree": 0}, "on_each_pair's_order": {"agree": 2, "disagree": 0, "too_close_to_tell": 1}, "mean_difference": -0.0147, "mean_absolute_difference_as_percent_of_the_mean_size": 26.5, "mean_absolute_difference_in_changes_between_members_as_percent_of_their_mean_size": 27.7}, "RPBE against rev-vdW-DF2": {"on_each_member's_sign": {"agree": 3, "disagree": 0}, "on_each_pair's_order": {"agree": 2, "disagree": 0, "too_close_to_tell": 1}, "mean_difference": 0.00933, "mean_absolute_difference_as_percent_of_the_mean_size": 16.9, "mean_absolute_difference_in_changes_between_members_as_percent_of_their_mean_size": 23.4}}}]}